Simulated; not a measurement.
{"series": "The (100) films of TiN (rock salt), with F on the upper face", "what_changes": "the thickness", "about": "These values are gathered from the members' own records, and the series may have further members that aren't given here. A pair of members is compared in the methods that have both. The methods disagree on it if two put it in opposite orders, each by more than any stated margin, and it's otherwise too close to tell if one is within that margin. Signs are counted likewise. A percentage is null where the mean size is within the margin. Agreement between methods doesn't show that they're right.", "quantities": [{"quantity": "the ballistic conductance per area along [011], in 1/(fΩ m²)", "methods_and_checks": ["Plane-wave DFT in VASP, for perfect, free-standing cuts through the crystal, relaxed in r²SCAN, and scaled to each other method's lattice. The cover has one atom in every 2 repeats of the bare film, or 5.6 per nm². It's perfectly ordered, so it changes the bands but scatters nothing. Its atoms lie 4.2 Å apart, in rows that are 4.2 Å apart and run at 45° to [011] and 0° to [001]. Sizes are nominal. The ballistic conductance counts the open channels at 300 K, and isn't a resistivity. It hasn't been checked against measurements."], "members": [{"member": "0.64 nm, of Ti6FN6", "r²SCAN": 0.89, "PBEsol": 0.9, "RPBE": 0.873}, {"member": "1.06 nm, of Ti10FN10", "r²SCAN": 1.12, "PBEsol": 1.14, "RPBE": 1.1}], "agreement": {"margin": 0.04, "all methods": {"on_each_member's_sign": {"agree": 2, "disagree": 0}, "on_each_pair's_order": {"agree": 1, "disagree": 0}}, "PBEsol against r²SCAN": {"on_each_member's_sign": {"agree": 2, "disagree": 0}, "on_each_pair's_order": {"agree": 1, "disagree": 0}, "mean_difference": 0.015, "mean_absolute_difference_as_percent_of_the_mean_size": 1.5, "mean_absolute_difference_in_changes_between_members_as_percent_of_their_mean_size": 4.3}, "RPBE against r²SCAN": {"on_each_member's_sign": {"agree": 2, "disagree": 0}, "on_each_pair's_order": {"agree": 1, "disagree": 0}, "mean_difference": -0.0185, "mean_absolute_difference_as_percent_of_the_mean_size": 1.8, "mean_absolute_difference_in_changes_between_members_as_percent_of_their_mean_size": 1.3}}}, {"quantity": "the ballistic conductance per area along [001], in 1/(fΩ m²)", "methods_and_checks": ["Plane-wave DFT in VASP, for perfect, free-standing cuts through the crystal, relaxed in r²SCAN, and scaled to each other method's lattice. The cover has one atom in every 2 repeats of the bare film, or 5.6 per nm². It's perfectly ordered, so it changes the bands but scatters nothing. Its atoms lie 4.2 Å apart, in rows that are 4.2 Å apart and run at 45° to [011] and 0° to [001]. Sizes are nominal. The ballistic conductance counts the open channels at 300 K, and isn't a resistivity. It hasn't been checked against measurements."], "members": [{"member": "0.64 nm, of Ti6FN6", "r²SCAN": 0.837, "PBEsol": 0.842, "RPBE": 0.819}, {"member": "1.06 nm, of Ti10FN10", "r²SCAN": 1.0, "PBEsol": 1.02, "RPBE": 0.985}], "agreement": {"margin": 0.03, "all methods": {"on_each_member's_sign": {"agree": 2, "disagree": 0}, "on_each_pair's_order": {"agree": 1, "disagree": 0}}, "PBEsol against r²SCAN": {"on_each_member's_sign": {"agree": 2, "disagree": 0}, "on_each_pair's_order": {"agree": 1, "disagree": 0}, "mean_difference": 0.0125, "mean_absolute_difference_as_percent_of_the_mean_size": 1.4, "mean_absolute_difference_in_changes_between_members_as_percent_of_their_mean_size": 9.2}, "RPBE against r²SCAN": {"on_each_member's_sign": {"agree": 2, "disagree": 0}, "on_each_pair's_order": {"agree": 1, "disagree": 0}, "mean_difference": -0.0165, "mean_absolute_difference_as_percent_of_the_mean_size": 1.8, "mean_absolute_difference_in_changes_between_members_as_percent_of_their_mean_size": 1.8}}}, {"quantity": "the adsorption energy over half a molecule, in eV", "methods_and_checks": ["Plane-wave DFT in VASP, for perfect, free-standing cuts through the crystal, relaxed in r²SCAN, and scaled to each other method's lattice. The cover has one atom in every 2 repeats of the bare film, or 5.6 per nm². It's perfectly ordered, so it changes the bands but scatters nothing. Its atoms lie 4.2 Å apart, in rows that are 4.2 Å apart and run at 45° to [011] and 0° to [001]. Sizes are nominal. The ballistic conductance counts the open channels at 300 K, and isn't a resistivity. It hasn't been checked against measurements."], "members": [{"member": "0.64 nm, of Ti6FN6", "r²SCAN": -4.41, "PBEsol": -4.0, "RPBE": -3.89}, {"member": "1.06 nm, of Ti10FN10", "r²SCAN": -4.41, "PBEsol": -3.98, "RPBE": -3.9}], "agreement": {"margin": 0.03, "all methods": {"on_each_member's_sign": {"agree": 2, "disagree": 0}, "on_each_pair's_order": {"agree": 0, "disagree": 0, "too_close_to_tell": 1}}, "PBEsol against r²SCAN": {"on_each_member's_sign": {"agree": 2, "disagree": 0}, "on_each_pair's_order": {"agree": 0, "disagree": 0, "too_close_to_tell": 1}, "mean_difference": 0.42, "mean_absolute_difference_as_percent_of_the_mean_size": 9.5, "mean_absolute_difference_in_changes_between_members_as_percent_of_their_mean_size": null}, "RPBE against r²SCAN": {"on_each_member's_sign": {"agree": 2, "disagree": 0}, "on_each_pair's_order": {"agree": 0, "disagree": 0, "too_close_to_tell": 1}, "mean_difference": 0.515, "mean_absolute_difference_as_percent_of_the_mean_size": 11.7, "mean_absolute_difference_in_changes_between_members_as_percent_of_their_mean_size": null}}}]}